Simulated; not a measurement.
{"property": "segregation of a dopant, solute or vacancy to a planar fault", "host": "Rh", "host_structure": "fcc", "fault": "top of the slip by 1/6[1 1 -2] on (1 1 1)", "guest": "P on a site of Rh", "series": ["Guests on sites of Rh at the top of the slip by 1/6[1 1 -2] on (1 1 1) in fcc Rh"], "definition": "A segregation energy is that of the cell with the guest at a site, less that with it at the reference, 9.9 Å from the fault's middle. A negative one means that the fault binds the guest. The crystal has slipped by 0.56 of the vector, where its energy is highest, so a negative one lowers the barrier to slip.", "method": "r²SCAN, with plane waves and PAW, in a fixed periodic cell of 120 sites, in which the faults lie 22 Å apart and the guest 9.3 Å from its images. The learned potential PET-MAD, which knows no charge, relaxed 15 starts, with the guest or its neighbours pushed off each site. r²SCAN relaxed every atom, from each ideal site, keeping each start's symmetry, with each atomic plane's centre held sideways. The plane waves faded out smoothly about a cutoff of 450 eV, with Gaussian smearing of 0.2 eV, and energies are taken to zero width. It was relaxed on 4×4×1 k-points, and its energy is on 7×7×2. The DFT code's search for lower electronic states ran on each final structure, on the coarser mesh, and included magnetic ones. PBEsol and RPBE repeated the main sites as single points on r²SCAN's structures, at 360 and 360 eV. The structures were scaled by 0.995 for PBEsol and 1.014 for RPBE, which brings the pure host to that functional's own volume. There is no spin–orbit coupling, and no vibration or temperature. Neighbours are listed out to 3.28 Å, or to 1.22 times the nearest one's distance if that is more.", "known_errors": "These segregation energies haven't been checked against measurements. Wider or longer cells, or denser k-meshes, moved the energies of ten substitutional solutes in nonmagnetic elemental metals by 0.005 eV (5%) on average, and at most by 0.02. Larger cells weren't tried in compounds. A search with three times the starts and no symmetry changed one of 13 cases drawn at random, none of them an interstitial, by over 0.01 eV. That was Ni in TiN, by 0.06, which can leave its site in several directions. A metal's expansion is an estimate, corrected by the finer mesh's stress and a guessed stiffness, and can differ by 0.05 Å from its relaxed structure's.", "segregation_energy_on_the_site_nearest_the_fault's_middle_eV": {"r2SCAN": -0.29, "PBEsol": -0.314, "RPBE": -0.282}, "agreement": "The methods agree on the sign. They span 0.032, or 11% of their mean size.", "sites": [{"height_ang": -1.14, "segregation_energy_eV": {"r2SCAN": -0.29, "PBEsol": -0.314, "RPBE": -0.282}, "r2SCAN": {"without_the_guest": {"neighbours_ang": "2 Rh at 2.649, 3 Rh at 2.680, 6 Rh at 2.688, 1 Rh at 3.193", "bader_charge_e": -0.01}, "neighbours_ang": "1 Rh at 2.533, 1 Rh at 2.539, 1 Rh at 2.590, 3 Rh at 2.598, 1 Rh at 2.602, 1 Rh at 2.608, 1 Rh at 2.683, 1 Rh at 2.759, 1 Rh at 2.773, 1 Rh at 3.268", "move_off_the_site_ang": 0.04, "bader_charge_e": -0.08, "segregation_on_the_coarser_mesh_eV": -0.297}}, {"height_ang": -3.32, "segregation_energy_eV": {"r2SCAN": -0.142, "PBEsol": -0.111, "RPBE": -0.138}, "r2SCAN": {"without_the_guest": {"neighbours_ang": "3 Rh at 2.680, 9 Rh at 2.687", "bader_charge_e": 0.01}, "neighbours_ang": "1 Rh at 2.368, 2 Rh at 2.439, 2 Rh at 2.516, 2 Rh at 2.689, 2 Rh at 2.848, 2 Rh at 2.928, 1 Rh at 3.049", "move_off_the_site_ang": 0.38, "bader_charge_e": -0.01, "segregation_on_the_coarser_mesh_eV": -0.153}}, {"height_ang": -5.52, "segregation_energy_eV": {"r2SCAN": 0.012}, "r2SCAN": {"without_the_guest": {"neighbours_ang": "12 Rh at 2.687", "bader_charge_e": 0.0}, "neighbours_ang": "1 Rh at 2.502, 1 Rh at 2.517, 1 Rh at 2.528, 1 Rh at 2.550, 1 Rh at 2.593, 1 Rh at 2.642, 1 Rh at 2.690, 1 Rh at 2.741, 1 Rh at 2.792, 1 Rh at 2.814, 1 Rh at 2.832, 1 Rh at 2.857", "move_off_the_site_ang": 0.21, "bader_charge_e": -0.08, "segregation_on_the_coarser_mesh_eV": 0.01}}, {"height_ang": -7.71, "segregation_energy_eV": {"r2SCAN": 0.012}, "r2SCAN": {"without_the_guest": {"neighbours_ang": "12 Rh at 2.688", "bader_charge_e": 0.0}, "neighbours_ang": "1 Rh at 2.473, 1 Rh at 2.527, 1 Rh at 2.545, 1 Rh at 2.566, 1 Rh at 2.588, 1 Rh at 2.644, 1 Rh at 2.694, 1 Rh at 2.744, 1 Rh at 2.769, 1 Rh at 2.808, 1 Rh at 2.825, 1 Rh at 2.890", "move_off_the_site_ang": 0.22, "bader_charge_e": -0.08, "segregation_on_the_coarser_mesh_eV": 0.016}}, {"height_ang": -9.91, "role": "the reference", "stands_at_eV": 0.0, "r2SCAN": {"without_the_guest": {"neighbours_ang": "12 Rh at 2.688", "bader_charge_e": 0.0}, "neighbours_ang": "1 Rh at 2.486, 1 Rh at 2.514, 1 Rh at 2.560, 1 Rh at 2.565, 1 Rh at 2.599, 1 Rh at 2.627, 1 Rh at 2.708, 1 Rh at 2.736, 1 Rh at 2.772, 1 Rh at 2.787, 1 Rh at 2.835, 1 Rh at 2.870", "move_off_the_site_ang": 0.21, "bader_charge_e": -0.08}}], "change_in_the_fault's_energy_for_each_percent_of_those_sites_mJ_per_m2": {"about": "It's an estimate for dilute guests spread at random, with no segregation. One part sums the energies on the 6 atomic planes of Rh nearest the fault, and is uncertain by about 1.8, from the reference alone. The other is from the fault's own stress, as each per cent changes the lattice by −0.034%, taken as alike along all axes.", "r2SCAN": -21.4, "its_parts": {"from_the_sites": -21.5, "from_the_lattice": 0.1}}, "relaxation_volume_at_the_reference_from_the_cell's_pressure_r2SCAN_ang3": -1.4, "clean_fault_r2SCAN": {"energy_mJ_per_m2": 496, "expansion_along_the_normal_ang": 0.06, "volume_for_each_site_ang3": 13.77}, "perfect_crystal_r2SCAN": {"space_group": "Fm-3m (225)", "unstrained_cell_to_which_the_indices_refer": {"a_ang": 3.801, "b_ang": 3.801, "c_ang": 3.801, "alpha": 90.0, "beta": 90.0, "gamma": 90.0}, "bulk_modulus_at_fixed_shape_and_sites_GPa": 281}, "structures_r2SCAN": {"about": "The atoms are those nearest the guest, in Å from it, with z along the fault's normal.", "cell_ang": [[8.063, -4.655, 0.0], [0.0, 9.311, 0.0], [-0.591, 1.21, 22.007]], "at_a_height_of_-1.14_ang": ["P 0.000 0.000 0.000", "Rh -0.594 1.179 2.162", "Rh 0.721 -1.097 2.173", "Rh 2.589 -0.022 0.070", "Rh 1.270 2.263 0.068", "Rh -1.289 -2.255 0.051", "Rh 1.302 -0.779 -2.112", "Rh -2.601 0.022 0.049", "Rh -0.030 1.527 -2.114", "Rh -1.364 -0.780 -2.175", "Rh 1.344 -2.410 -0.008", "Rh -1.421 2.381 -0.013", "Rh -1.983 -1.138 2.335", "Rh 2.098 1.217 2.349", "Rh 2.672 1.549 -2.126", "Rh -0.017 -3.117 -2.160", "Rh -2.714 1.554 -2.161", "Rh -0.616 -3.463 2.321", "Rh -3.311 1.208 2.321", "Rh 3.433 -1.130 2.321", "Rh 0.733 3.548 2.320", "Rh -0.605 -0.342 4.460", "Rh 1.324 0.769 -4.329", "Rh 4.008 -0.777 -2.133", "Rh -0.017 -1.557 -4.344", "Rh -1.363 0.773 -4.343", "Rh -2.703 -3.099 -2.133", "Rh 2.075 -3.444 2.310", "Rh 3.997 -2.350 0.040", "Rh 2.682 -3.116 -2.157"], "at_the_reference": ["P 0.000 0.000 0.000", "Rh -1.304 -0.683 -2.003", "Rh 1.372 -0.679 -1.994", "Rh -1.289 -2.203 0.194", "Rh 0.036 1.629 -1.981", "Rh 1.367 -2.202 0.196", "Rh -2.618 0.101 0.193", "Rh 2.699 0.102 0.196", "Rh -1.294 2.403 0.193", "Rh 1.372 2.401 0.195", "Rh 0.036 -1.448 2.381", "Rh -1.292 0.858 2.373", "Rh 1.367 0.859 2.374", "Rh 0.037 -3.025 -2.008", "Rh -2.659 1.648 -2.005", "Rh 2.729 1.646 -2.003", "Rh -2.654 -1.462 2.387", "Rh 2.723 -1.462 2.385", "Rh 0.035 3.191 2.383", "Rh 0.035 -1.461 -4.205", "Rh -1.308 0.863 -4.202", "Rh -2.656 -3.013 -2.007", "Rh 1.378 0.863 -4.201", "Rh 2.726 -3.014 -2.005", "Rh 0.036 -4.560 0.186", "Rh -3.987 -2.234 0.188", "Rh 4.066 -0.691 -2.004", "Rh -1.306 3.970 -2.005", "Rh -1.306 -3.793 2.377", "Rh -4.000 2.418 0.188"]}, "run_times": ["r²SCAN relaxation of the perfect crystal, in the DFT code (1 atoms): 13 s on 8 vCPUs (AMD EPYC).", "r²SCAN single points of the perfect crystal, in the DFT code (10 atoms): 175 s on 8 vCPUs (AMD EPYC).", "r²SCAN relaxations and single points along a slip, in the DFT code, 2 runs (10 atoms): 179 to 1,861 s each on 16 vCPUs (AMD EPYC).", "a search of a guest's sites and forms on the learned potential PET-MAD (120 atoms): 50 s on 16 vCPUs (AMD EPYC).", "r²SCAN runs of the wide cell without a guest, in the DFT code, 2 runs (120 atoms): 192 to 1,125 s each on 16 vCPUs (AMD EPYC).", "r²SCAN relaxation and single point of a guest at one site, in the DFT code, 5 runs (120 atoms): 2,229 to 9,762 s each on 16 vCPUs (AMD EPYC, Intel Xeon).", "PBEsol search for the perfect crystal's volume, in the DFT code (1 atoms): 7 s on 8 vCPUs (AMD EPYC).", "PBEsol single points on r²SCAN's structures, in the DFT code, 3 runs (120 atoms): 977 to 2,100 s each on 16 vCPUs (Intel Xeon).", "RPBE search for the perfect crystal's volume, in the DFT code (1 atoms): 8 s on 8 vCPUs (AMD EPYC).", "RPBE single points on r²SCAN's structures, in the DFT code, 3 runs (120 atoms): 893 to 2,258 s each on 16 vCPUs (Intel Xeon)."]}